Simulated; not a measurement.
{"property": "structure and energy of a dislocation's core", "host": "Si", "host_structure": "diamond-cubic", "dislocation": "30° Shockley partial", "burgers_vector": "1/6⟨112⟩, 2.22 Å long", "line": "⟨110⟩", "glide_plane": "{111}", "form": "another bonding, which relaxed from the start 'shuffle set, without the glide set's core column'", "series": "The 30° Shockley partial by host and by form, and the dislocations of Si.", "cell": "A periodic cell of 284 atoms, 7.7 Å long along the line, has two straight dislocations of opposite sign, joined by a ribbon of intrinsic stacking fault. Each lies 18 Å from the nearest other, and the cell was strained to cancel its mean stress, except along the line.", "method": "Plane-wave PAW DFT, at 0 K, with no vibrations or spin–orbit coupling. Every run has a cutoff of 330 eV (the middle of its fade, and below the program's default for many elements) and Gaussian smearing of 0.01 eV. r²SCAN relaxed the structures, at its own lattice. The values in HSE06 and a dielectric-dependent r²SCAN hybrid (8.5% exact exchange, which is 1/ε∞ in r²SCAN) are single points on those. Each supercell's energy follows the DFT code's search for lower electronic states, magnetic ones included. Forces are under 0.005 eV/Å on a 1×1×2 k-mesh that is shifted by a quarter step. The final energies and bands are on Γ-centred meshes, of 1×1×6 in r²SCAN, and 1×1×4 in HSE06 and the dielectric-dependent r²SCAN hybrid.", "search": "Classical potentials, fitted to other crystals of this sort or to this one, relaxed 693 starts from elasticity, some after heating. DFT relaxed 3 of their low or well-known forms. The learned potential PET-MAD then relaxed 320 random leaps from the lowest, and DFT relaxed 1 of its other forms. Only neutral cells of this period were tried.", "definition": "Energies are for each Å of one dislocation, as the mean of the two. The excess is over the same atoms in the perfect crystal, and depends on this cell. The core's energy is that less the array's anisotropic elastic energy and the fault's, such that a lone dipole of width d along x has 2 E_core + 2 K ln(d/b) + γd. So it depends on the choice of b as the core's radius. The excess volume is the cell's over the crystal's for the same atoms, at the crystal's length along the line. It includes the change that would cancel the relaxation's leftover stress, by linear elasticity. Forms are compared by the core's energy, with r²SCAN's elastic and fault energies in every method.", "known_errors": "This kind of calculation missed its check against measurements. Only 4 of 11 HSE06 level depths were within a factor of 1.5 (median error 61%), and those of partials in CdTe, ZnSe and GaN, which charge each other in these cells, were 680–850% too deep. r²SCAN matched 9 of 11 imaged forms, no better than guessing, missing AlN's edge and GaN's mixed core. Two spacings in CdTe were 1% and 11% too wide. Energies and bond lengths are unchecked. For the lowest forms of 12 partials and Lomer dislocations, a cell with 1.8 times the atoms changed the core's energy by 0.005 eV/Å (2%) on average, and the array's HSE06 gap by 0.05 eV (5%). Split and metallic cores can change several times as much. In 19 random cases, twice as many leaps from another seed found a lower form twice, by up to 0.015 eV/Å (4%), and once missed the first search's, by 0.07 eV/Å (12%). In 58 tests of r²SCAN, PBEsol and RPBE on small cells, these settings gave forces within 0.5% of those at 600 eV with the default cores.", "excess_energy_eV_per_ang": {"r²SCAN": 0.909, "HSE06": 0.934, "dielectric-dependent r²SCAN hybrid": 0.935}, "agreement": "They span 0.026 eV/Å, or 3% of their mean size.", "in_r²SCAN": {"core_energy_eV_per_ang": 0.575, "elastic_energy_eV_per_ang": 0.301, "prefactor_K_eV_per_ang": 0.174, "fault_energy_mJ_per_m2": 54, "excess_volume_ang3_per_ang": 1.4, "crystal": {"lattice_ang": {"a": 5.444}, "stiffness_GPa": {"C11": 167, "C12": 61, "C44": 81}}}, "forms": {"energy_over_r²SCAN's_lowest_form_eV_per_ang": {"glide set, with its core atoms paired along the line": {"r²SCAN": 0.0, "HSE06": 0.0, "dielectric-dependent r²SCAN hybrid": 0.0}, "another bonding, which relaxed from the start 'shuffle set, without the glide set's core column'": {"r²SCAN": 0.484, "HSE06": 0.511, "dielectric-dependent r²SCAN hybrid": 0.499}}, "agreement": "No method puts another form more than 0.005 eV/Å below r²SCAN's lowest.", "starts_that_gave_no_form_of_their_own": {"glide set, unreconstructed": "It became like the form: glide set, with its core atoms paired along the line."}}, "Kohn_Sham_levels": {"about": "In eV above the perfect crystal's valence edge, as the potential at the atoms farthest from the cores places it, and at the mesh's k-points. Each lowest_empty_level includes any fall that r²SCAN finds on a mesh with 3×3 points across the line, which catches valleys away from Γ. They include the shifts from the array's strain and its fault. Where has_gap is false, bands overlap or are partly filled. bands has up to four filled and four empty ones that reach into the gap (in a magnetic cell each is one spin's), each as its lowest and highest level, its filling, and at its end nearest mid-gap its shares within 2.3 bonds of each core (where an even spread gives 0.11).", "r²SCAN": {"crystal's_gap": 0.77, "highest_filled_level": 0.07, "lowest_empty_level": 0.58, "has_gap": true, "sum_of_the_moments'_sizes_muB": 2.2}, "HSE06": {"crystal's_gap": 1.15, "highest_filled_level": 0.1, "lowest_empty_level": 0.92, "has_gap": true, "sum_of_the_moments'_sizes_muB": 2.3, "bands": [[-0.04, 0.1, 1.0, 0.13, 0.13], [-0.04, 0.1, 1.0, 0.13, 0.13], [0.92, 1.03, 0.0, 0.37, 0.39], [0.92, 1.03, 0.0, 0.39, 0.37], [0.98, 1.05, 0.0, 0.04, 0.81], [0.98, 1.05, 0.0, 0.83, 0.02]]}, "dielectric-dependent r²SCAN hybrid": {"crystal's_gap": 1.14, "highest_filled_level": 0.09, "lowest_empty_level": 0.95, "has_gap": true, "sum_of_the_moments'_sizes_muB": 2.4}}, "structure_in_r²SCAN": {"about": "z is along the line, and y normal to {111}. The atoms nearest to a core are given as element, x, y and z in Å from its middle, and Löwdin charge in e (less the cell's mean). Atoms count as bonded within 1.2 times the crystal's bond.", "cell_ang": [[20.76, -18.72, 0.91], [19.11, 18.72, -0.98], [0.0, 0.0, 7.7]], "one of the two cores": {"period_ang": 3.85, "in_7.70_ang_of_line": {"rings_of_3_4_5_or_7_atoms": {"5": 4}, "atoms_without_their_four_usual_neighbours": {"Si bonded to 3 Si": 2}}, "shortest_and_longest_bonds_ang": {"Si–Si": [2.3, 2.65]}, "least_and_greatest_bond_angle_deg": [94, 145], "least_and_greatest_Voronoi_volume_percent_over_the_crystal's": [-4.8, 24.1], "atoms": ["Si 0.73 -0.24 4.81 -0.07", "Si 0.74 -0.24 0.96 -0.06", "Si 1.81 0.51 2.92 0.01", "Si 1.81 0.51 6.76 0.01", "Si 0.61 -2.57 4.53 0.00", "Si 0.61 -2.57 0.68 0.00", "Si -2.91 0.27 1.89 -0.01", "Si -2.91 0.27 5.74 -0.01", "Si -1.53 2.52 5.50 -0.01", "Si -1.53 2.52 1.65 -0.01", "Si 1.88 2.83 3.24 -0.01", "Si 1.88 2.83 7.09 0.00", "Si -2.72 -2.20 6.05 0.02", "Si -2.72 -2.20 2.20 0.02", "Si 0.69 3.47 1.36 0.02", "Si 0.69 3.47 5.21 0.02", "Si -1.66 -3.15 0.34 0.00", "Si -1.66 -3.15 4.18 0.00", "Si 1.71 -3.39 6.46 0.01", "Si 1.71 -3.39 2.61 0.01", "Si 4.03 -0.29 2.88 0.02", "Si 4.03 -0.29 6.73 0.02", "Si -4.25 0.70 3.81 0.00", "Si -4.25 0.70 7.66 0.00", "Si -2.42 3.59 3.58 0.00", "Si -2.42 3.59 7.43 0.00"]}}, "run_times": ["r²SCAN relaxations of a clean dipole's atoms and cell, in the DFT code, 3 runs (284 to 288 atoms): 372 to 1,788 s each on 16 vCPUs (AMD EPYC).", "r²SCAN band edges of a clean dipole, in the DFT code, 2 runs (284 atoms): 104 to 126 s each on 16 vCPUs (AMD EPYC).", "r²SCAN band edges of a clean dipole, in the DFT code (284 atoms): 40 s on one H200.", "r²SCAN single point of a clean dipole, with a search for lower electronic states, in the DFT code (284 atoms): 623 s on 16 vCPUs (AMD EPYC).", "HSE06 single point of a clean dipole, with a search for lower electronic states, in the DFT code (284 atoms): 33 s on one H200.", "dielectric-dependent r²SCAN hybrid single point of a clean dipole, with a search for lower electronic states, in the DFT code (284 atoms): 44 s on one H200.", "r²SCAN relaxations of the stacking fault alone, in the DFT code (12 atoms): 47 s on 8 vCPUs (AMD EPYC).", "a search for other forms of the cores, with the learned potential PET-MAD, 2 runs (284 to 288 atoms): 311 to 456 s each on 16 vCPUs (AMD EPYC, Intel Xeon).", "r²SCAN single point of the perfect supercell, with a search for lower electronic states, in the DFT code (288 atoms): 178 s on 16 vCPUs (AMD EPYC).", "HSE06 single point of the perfect supercell, with a search for lower electronic states, in the DFT code (288 atoms): 26 s on one H200.", "dielectric-dependent r²SCAN hybrid single point of the perfect supercell, with a search for lower electronic states, in the DFT code (288 atoms): 37 s on one H200."]}